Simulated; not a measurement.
{"formula": "CaB9N", "space_group": "R-3m", "property": "band gap", "method": {"name": "HSE06, without phonons or spin–orbit coupling, but for the values that name the coupling", "program": "dft", "known_error": "In our tests on 150 semiconductors to which it gave 1 to 4 eV, HSE06 missed the measured gap by 0.3 eV on average, and was up to about 1 eV too narrow in ionic ones."}, "notes": ["Coordinates of k are in the reciprocal axes of the conventional cell."], "values": {"band_gap_eV": 1.45, "gap_type": "direct", "valence_top_at": "zone-boundary point k = (0.5, 0, 0.5)", "conduction_bottom_at": "zone-boundary point k = (0.5, 0, 0.5)", "least_direct_gap_eV": 1.45, "band_gap_with_spin_orbit_eV": 1.45}, "structure": {"cell": {"a": 5.541, "c": 20.444}, "sites": [["Ca", "6c", 0, 0, 0.2006], ["B", "18h", 0.1034, 0.8966, 0.5362], ["B", "18h", 0.1074, 0.8926, 0.0681], ["B", "18h", 0.1564, 0.8436, 0.6808], ["N", "6c", 0, 0, 0.3103]], "relaxed_in": "r²SCAN", "starting_structure": "a guess, made by putting other elements into another crystal's structure, and relaxing or resizing it with learned potentials"}, "ground_state": {"method": "r²SCAN", "program": "dft", "energy_above_hull_meV_per_atom": 0, "band_gap_eV": 0.92, "magnetic_order": "none"}, "notes_on_the_results": {"notes": ["Spin–orbit coupling doesn't change the gap in r²SCAN on this structure, and so is taken not to change HSE06's."]}, "run_times": {"this_property": ["HSE06 single point with band energies (22 atoms, 108 k-points, bands at 1 k-point): 18 s on 16 vCPUs (AMD EPYC).", "r²SCAN+SOC single point with band energies (22 atoms, 4×4×4 k-mesh, with a search for the band edges over many further k-points): 9 s on 16 vCPUs (AMD EPYC).", "Together these used 7.2 vCPU-minutes.", "Of these, the runs added for a study of the band edges with spin–orbit coupling (methods run: r²SCAN+SOC) used 2.4 vCPU-minutes.", "A calculation may also rest on runs that weren't added for it."]}}